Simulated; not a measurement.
{"property": "segregation of a dopant, solute or vacancy to a planar fault", "host": "Ta", "host_structure": "bcc", "fault": "coherent twin boundary on (1 1 2)", "guest": "Zr on a site of Ta", "series": ["Guests on sites of Ta at the coherent twin boundary on (1 1 2) in bcc Ta"], "definition": "A segregation energy is that of the cell with the guest at a site, less that with it at the reference, 8.8 Å from the fault's middle. A negative one means that the fault binds the guest. The crystal is mirrored across the boundary. As the clean fault relaxed, its two sides moved 0.5 Å sideways from the ideal structure's.", "method": "r²SCAN, with plane waves and PAW, in a fixed periodic cell of 156 sites, in which the faults lie 18 Å apart and the guest 9.3 Å from its images. The learned potential PET-MAD, which knows no charge, relaxed 15 starts, with the guest or its neighbours pushed off each site. r²SCAN relaxed every atom, from each ideal site, keeping each start's symmetry, with each grain's centre held sideways. The plane waves faded out smoothly about a cutoff of 330 eV, with Gaussian smearing of 0.2 eV, and energies are taken to zero width. It was relaxed on 4×4×1 k-points, and its energy is on 7×6×2 (generalised). The DFT code's search for lower electronic states ran on each final structure, on the coarser mesh, and included magnetic ones. PBEsol and RPBE repeated the main sites as single points on r²SCAN's structures, at 300 and 300 eV. The structures were scaled by 0.993 for PBEsol and 1.010 for RPBE, which brings the pure host to that functional's own volume. There is no spin–orbit coupling, and no vibration or temperature. Neighbours are listed out to 3.49 Å, or to 1.22 times the nearest one's distance if that is more.", "known_errors": "These segregation energies haven't been checked against measurements. Wider or longer cells, or denser k-meshes, moved the energies of ten substitutional solutes in nonmagnetic elemental metals by 0.005 eV (5%) on average, and at most by 0.02. Larger cells weren't tried in compounds. A search with three times the starts and no symmetry changed one of 13 cases drawn at random, none of them an interstitial, by over 0.01 eV. That was Ni in TiN, by 0.06, which can leave its site in several directions. A metal's expansion is an estimate, corrected by the finer mesh's stress and a guessed stiffness, and can differ by 0.05 Å from its relaxed structure's.", "segregation_energy_on_the_site_nearest_the_fault's_middle_eV": {"r2SCAN": -0.123, "PBEsol": -0.115, "RPBE": -0.115}, "agreement": "The methods agree on the sign. They span 0.008, or 7% of their mean size.", "sites": [{"height_ang": -0.67, "segregation_energy_eV": {"r2SCAN": -0.123, "PBEsol": -0.115, "RPBE": -0.115}, "r2SCAN": {"without_the_guest": {"neighbours_ang": "1 Ta at 2.810, 2 Ta at 2.856, 2 Ta at 2.862, 1 Ta at 2.909, 4 Ta at 3.054, 1 Ta at 3.258, 2 Ta at 3.385", "bader_charge_e": 0.02}, "neighbours_ang": "1 Ta at 2.853, 2 Ta at 2.908, 2 Ta at 2.921, 1 Ta at 2.962, 4 Ta at 3.083, 1 Ta at 3.275, 2 Ta at 3.393", "move_off_the_site_ang": 0.01, "bader_charge_e": 0.96, "segregation_on_the_coarser_mesh_eV": -0.126}}, {"height_ang": -2.08, "segregation_energy_eV": {"r2SCAN": -0.089, "PBEsol": -0.072, "RPBE": -0.07}, "r2SCAN": {"without_the_guest": {"neighbours_ang": "1 Ta at 2.810, 1 Ta at 2.824, 2 Ta at 2.843, 2 Ta at 2.856, 2 Ta at 2.862, 1 Ta at 3.281, 2 Ta at 3.289, 2 Ta at 3.385", "bader_charge_e": -0.04}, "neighbours_ang": "1 Ta at 2.857, 2 Ta at 2.892, 3 Ta at 2.909, 1 Ta at 2.911, 1 Ta at 2.936, 1 Ta at 3.290, 2 Ta at 3.303, 2 Ta at 3.377", "move_off_the_site_ang": 0.03, "bader_charge_e": 0.91, "segregation_on_the_coarser_mesh_eV": -0.09}}, {"height_ang": -3.38, "segregation_energy_eV": {"r2SCAN": -0.01}, "r2SCAN": {"without_the_guest": {"neighbours_ang": "2 Ta at 2.843, 3 Ta at 2.862, 2 Ta at 2.868, 1 Ta at 2.909, 1 Ta at 3.258, 2 Ta at 3.289, 2 Ta at 3.301, 1 Ta at 3.318", "bader_charge_e": 0.02}, "neighbours_ang": "2 Ta at 2.892, 2 Ta at 2.910, 3 Ta at 2.923, 1 Ta at 2.968, 1 Ta at 3.272, 2 Ta at 3.286, 2 Ta at 3.307, 1 Ta at 3.336", "move_off_the_site_ang": 0.0, "bader_charge_e": 0.96, "segregation_on_the_coarser_mesh_eV": -0.009}}, {"height_ang": -7.44, "segregation_energy_eV": {"r2SCAN": -0.015}, "r2SCAN": {"without_the_guest": {"neighbours_ang": "7 Ta at 2.862, 1 Ta at 2.866, 3 Ta at 3.302, 3 Ta at 3.309", "bader_charge_e": 0.0}, "neighbours_ang": "6 Ta at 2.917, 1 Ta at 2.920, 1 Ta at 2.934, 2 Ta at 3.300, 3 Ta at 3.316, 1 Ta at 3.320", "move_off_the_site_ang": 0.01, "bader_charge_e": 0.96, "segregation_on_the_coarser_mesh_eV": -0.015}}, {"height_ang": -8.79, "role": "the reference", "stands_at_eV": 0.0, "r2SCAN": {"without_the_guest": {"neighbours_ang": "8 Ta at 2.862, 6 Ta at 3.307", "bader_charge_e": 0.0}, "neighbours_ang": "6 Ta at 2.916, 2 Ta at 2.925, 4 Ta at 3.311, 2 Ta at 3.316", "move_off_the_site_ang": 0.0, "bader_charge_e": 0.95}}], "relaxation_volume_at_the_reference_from_the_cell's_pressure_r2SCAN_ang3": 4.0, "clean_fault_r2SCAN": {"energy_mJ_per_m2": 255, "expansion_along_the_normal_ang": 0.04, "volume_for_each_site_ang3": 18.09}, "perfect_crystal_r2SCAN": {"space_group": "Im-3m (229)", "unstrained_cell_to_which_the_indices_refer": {"a_ang": 3.305, "b_ang": 3.305, "c_ang": 3.305, "alpha": 90.0, "beta": 90.0, "gamma": 90.0}, "bulk_modulus_at_fixed_shape_and_sites_GPa": 200}, "structures_r2SCAN": {"about": "The atoms are those nearest the guest, in Å from it, with z along the fault's normal.", "cell_ang": [[0.0, -9.348, 0.0], [8.587, 4.674, 0.0], [0.0, 0.0, 35.15]], "at_a_height_of_-0.67_ang": ["Zr 0.000 0.000 0.000", "Ta -0.569 0.000 2.795", "Ta 0.867 -2.372 -1.442", "Ta 0.867 2.372 -1.442", "Ta 2.919 0.000 0.010", "Ta -2.922 0.000 -0.027", "Ta -1.070 0.000 -2.762", "Ta 1.453 -2.361 1.347", "Ta 1.453 2.361 1.347", "Ta -1.450 2.355 1.365", "Ta -1.450 -2.355 1.365", "Ta 1.813 0.000 -2.727", "Ta -2.013 2.337 -1.414", "Ta -2.013 -2.337 -1.414", "Ta 2.297 0.000 2.753", "Ta -3.419 0.000 2.741", "Ta 3.713 -2.338 -1.415", "Ta 3.713 2.338 -1.415", "Ta -0.005 -4.674 -0.010", "Ta 0.380 -2.341 4.063", "Ta 0.380 2.341 4.063", "Ta -0.093 -2.340 -4.089", "Ta -0.093 2.340 -4.089", "Ta -3.920 0.000 -2.730", "Ta -4.292 2.335 1.348", "Ta -4.292 -2.335 1.348"], "at_the_reference": ["Zr 0.000 0.000 0.000", "Ta 2.915 0.000 0.002", "Ta -2.915 0.000 -0.002", "Ta 0.968 -2.380 -1.380", "Ta -0.968 2.380 1.380", "Ta 0.968 2.380 -1.380", "Ta -0.968 -2.380 1.380", "Ta 0.969 0.000 2.759", "Ta -0.969 0.000 -2.759", "Ta 1.914 -2.336 1.358", "Ta -1.914 2.336 -1.358", "Ta 1.914 2.336 1.358", "Ta -1.914 -2.336 -1.358", "Ta 1.914 0.000 -2.708", "Ta -1.914 0.000 2.708", "Ta -3.815 2.335 1.355", "Ta 3.815 -2.335 -1.355", "Ta 0.000 -4.674 0.000", "Ta -3.815 -2.335 1.355", "Ta 3.815 2.335 -1.355", "Ta 3.818 0.000 2.708", "Ta -3.818 0.000 -2.708", "Ta -0.003 -2.339 4.064", "Ta 0.003 -2.339 -4.064", "Ta -0.003 2.339 4.064", "Ta 0.003 2.339 -4.064"]}, "run_times": ["r²SCAN relaxation of the perfect crystal, in the DFT code (1 atoms): 18 s on 8 vCPUs (AMD EPYC).", "a search of a boundary's structures on the learned potential PET-MAD (26 atoms): 58 s on 16 vCPUs (AMD EPYC).", "r²SCAN relaxation of a fault, with single points of it and of the perfect crystal, in the DFT code, in which at least one calculation stopped for want of memory (26 atoms): 2,275 s on 16 vCPUs (AMD EPYC).", "a search of a guest's sites and forms on the learned potential PET-MAD (156 atoms): 45 s on 16 vCPUs (AMD EPYC).", "r²SCAN runs of the wide cell without a guest, in the DFT code, 2 runs (156 atoms): 1,199 to 1,662 s each on 16 vCPUs (AMD EPYC, Intel Xeon).", "r²SCAN relaxation and single point of a guest at one site, in the DFT code, 5 runs (156 atoms): 2,880 to 5,406 s each on 32 vCPUs (AMD EPYC 9755, Intel Xeon).", "PBEsol search for the perfect crystal's volume, in the DFT code (1 atoms): 7 s on 8 vCPUs (AMD EPYC).", "PBEsol single points on r²SCAN's structures, in the DFT code, 3 runs (156 atoms): 2,001 to 3,885 s each on 16 vCPUs (AMD EPYC 9755, Intel Xeon, Intel Xeon 6975P-C).", "RPBE search for the perfect crystal's volume, in the DFT code (1 atoms): 6 s on 8 vCPUs (AMD EPYC).", "RPBE single points on r²SCAN's structures, in the DFT code, 3 runs (156 atoms): 2,261 to 4,781 s each on 16 vCPUs (Intel Xeon 6975P-C, Intel Xeon Platinum 8375C, Intel Xeon Platinum 8488C)."]}